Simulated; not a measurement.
{"property": "nucleation of a metal on a surface: a small cluster, flat against heaped", "metal": "Mn", "atoms": 6, "substrate": "bare TiC(100)", "series": ["Mn clusters on bare TiC(100), by the number of atoms", "Clusters of 6 atoms on bare TiC(100), by the metal", "Clusters of 6 Mn atoms, by the substrate"], "slab": "The slab was cut from the bulk crystal, with 4 atomic layers. The lowest 2 are held at the bulk's places. Its cell has 104 atoms. ", "method": "Plane-wave PAW DFT, with a dipole correction, a 3×3 k-mesh and 0.15 eV of Gaussian smearing, from which the energies are extrapolated to none. r²SCAN+rVV10 (cutoff 510 eV) chose the structures. RPBE (420 eV) and PBEsol (420 eV) relaxed those again wherever they give a value, with no wider search. All are on r²SCAN+rVV10's lattice. In the DFT code each final energy had a search for lower electronic states with collinear spins, which doesn't try every magnetic order. There is no spin–orbit, zero-point or thermal term, and no vibrations were calculated. The free atom is in each method's lowest state, which needn't be the real atom's.", "search": "The learned potentials PET-MAD-S v1.6.0 and PET-OMat-S v1.0.0 (with D3) and a third one relaxed 550 random, grown and altered starts, and any that split or came within 4.3 Å of its periodic image was dropped. r²SCAN+rVV10 at 450 eV on a 2×2 k-mesh shifted off Γ began to relax 20 of their low structures, and went on with 8, of which 2 had the full settings. A potential also chose some of the relaxations' steps, but every structure here ends on DFT's own forces (at most 0.06 eV/Å, or 0.08 in the other relaxed methods).", "definitions": "A cluster is heaped if an atom sits on top of others, or stands over 1.2 Å above one and clearly further from the slab, so an upright one counts. Any other is called flat, and can be tilted, puckered or even three-dimensional. Either may be a saddle. One under which a bond of the slab has parted counts apart, as reacted. Reactions, alloying and defects weren't searched for. But for their difference, the energies are of the lower of flat and heaped, and a positive binding is a gain.", "known_errors": "This method missed our own marks against measurements. In r²SCAN+rVV10, dimers' binding on metals had a median error of 47% (0.09 eV; always guessing the measured median gives 34%), too strong in 6 of 14, with the right sign in 10 of 11 changes over 0.1 eV. Lone atoms' binding, nearly all on metals, had a median error of 26% (0.53 eV; always guessing the measured median gives 15%), too strong in 21 of 26, with the right sign in 48 of 62 changes over 0.1 eV. Whether the flat cluster of six is the lower gave the observed wetting in 50 of 59 pairs, and wrongly said 'wets' in 9 and 'does not wet' in 0, while guessing that metals alone are wetted gets 50. No nitride, silica or passivated face was among these. A search of twice the effort from another seed, on 25 random pairs of this sort, ended over 0.1 eV lower for 8 of 129 structures and as much higher for 1 (by at most 1.2 eV, or 11% of that one's binding against free atoms). It found 6 forms that the first hadn't, and missed 3. With a denser mesh (and a metal one layer thicker) or a wider sheet, the binding per atom of 12 clusters of four against free atoms moved by at most 0.09 eV (2%). Heaped less flat moved by at most 0.11 eV (10% of its mean size), but for one case whose new search missed the lowest heap, by 2.0 eV.", "energies_eV": {"heaped less flat, for the whole cluster (positive if flat is lower)": {"r²SCAN+rVV10": 0.22, "RPBE": 0.17, "PBEsol": 0.43}, "binding per atom, against lone adatoms": {"r²SCAN+rVV10": 0.93, "RPBE": 0.95, "PBEsol": 1.09}, "binding of the last atom, against a lone adatom": {"r²SCAN+rVV10": 1.05, "RPBE": 1.06, "PBEsol": 1.33}, "binding per atom, against free atoms": {"r²SCAN+rVV10": 2.91, "RPBE": 2.48, "PBEsol": 3.56}, "binding against two clusters, of 4 and 2 atoms": {"r²SCAN+rVV10": 1.4, "RPBE": 1.32, "PBEsol": 1.4}, "binding against two clusters, of 3 and 3 atoms": {"r²SCAN+rVV10": 1.58, "RPBE": 1.76, "PBEsol": 2.23}}, "agreement_on_the_sign": {"heaped less flat, for the whole cluster (positive if flat is lower)": "all 3 methods agree", "binding per atom, against lone adatoms": "all 3 methods agree"}, "structures_in_r²SCAN+rVV10": {"surface_cell_ang": [[11.02, 0.0], [0.0, 11.02]], "flat": {"shape": "planar", "raised_atoms": 0, "distances_between_neighbours_ang": [2.47, 2.47, 2.48, 2.49, 2.67, 2.67, 3.16], "each_atom's_nearest_in_the_slab_ang": ["C 2.07", "C 1.89", "C 2.05", "C 2.05", "C 2.08", "C 1.99"], "heights_over_the_clean_slab's_highest_atom_but_H_ang": [2.08, 1.81, 2.05, 2.05, 2.09, 2.02], "largest_move_of_a_slab_atom_but_H_ang": 0.12, "bader_charge_e": 1.72, "atoms'_Hirshfeld_moments_muB": [4.5, -3.3, 4.0, 4.0, 4.5, -4.5], "moment_of_the_cell_muB": 9.5, "work_function_eV": 3.92, "binding_within_the_cluster_lifted_off_and_frozen_eV": 5.75, "binding_of_that_frozen_cluster_to_the_slab_eV": 11.69, "distance_to_its_periodic_image_ang": 5.0, "atoms_from_its_middle_ang": ["Mn -2.14 2.12 0.07", "Mn -0.13 0.69 -0.21", "Mn -1.32 -1.47 0.03", "Mn 1.79 -0.86 0.03", "Mn 1.14 2.80 0.07", "Mn 0.65 -3.28 0.00"], "nearest_slab_atoms_ang": ["C -0.14 0.71 -2.10", "C 0.71 -3.55 -1.97", "C 2.43 -0.98 -1.91", "C -1.86 -1.84 -1.91", "C -2.71 2.42 -1.90", "C 1.57 3.27 -1.90", "Ti 0.29 -1.41 -2.19", "Ti -0.58 2.88 -2.15", "Ti -2.32 0.28 -2.12", "Ti 2.04 1.15 -2.12", "Ti -1.45 -3.98 -2.12", "Ti 2.88 -3.13 -2.12", "Ti 1.14 -5.65 -2.12"]}, "heaped": {"shape": "three-dimensional", "raised_atoms": 1, "distances_between_neighbours_ang": [2.57, 2.59, 2.62, 2.63, 2.64, 2.68, 2.68, 2.74, 2.75], "each_atom's_nearest_in_the_slab_ang": ["C 2.01", "C 1.97", "C 1.95", "C 1.97", "C 2.04", "Ti 4.08"], "heights_over_the_clean_slab's_highest_atom_but_H_ang": [2.03, 1.95, 1.98, 1.97, 2.05, 3.9], "largest_move_of_a_slab_atom_but_H_ang": 0.13, "bader_charge_e": 1.52, "atoms'_Hirshfeld_moments_muB": [4.3, 3.9, -4.1, -4.1, -4.4, -4.7], "moment_of_the_cell_muB": -9.0, "work_function_eV": 3.71, "binding_within_the_cluster_lifted_off_and_frozen_eV": 6.62, "binding_of_that_frozen_cluster_to_the_slab_eV": 10.61, "distance_to_its_periodic_image_ang": 6.8, "atoms_from_its_middle_ang": ["Mn 2.29 0.80 -0.28", "Mn -1.19 0.04 -0.37", "Mn 0.17 2.36 -0.34", "Mn 0.88 -1.48 -0.34", "Mn -2.62 -2.15 -0.26", "Mn 0.47 0.43 1.59"], "nearest_slab_atoms_ang": ["C 0.20 2.63 -2.27", "C -1.50 0.08 -2.31", "C 1.06 -1.67 -2.29", "C 2.77 0.91 -2.23", "C -3.19 -2.51 -2.19", "Ti -1.05 -2.11 -2.46", "Ti 0.62 0.48 -2.49", "Ti -3.65 -0.33 -2.41", "Ti -1.97 2.21 -2.43", "Ti 3.22 -1.24 -2.40", "Ti 2.36 3.07 -2.41", "Ti 1.50 -3.80 -2.43", "Ti -0.23 4.75 -2.43", "Ti -2.77 -4.63 -2.43"]}}, "lone_adatom": {"binding_against_the_free_atom_eV": {"r²SCAN+rVV10": 1.98, "RPBE": 1.53, "PBEsol": 2.46}, "in_r²SCAN+rVV10": {"each_atom's_nearest_in_the_slab_ang": ["C 2.04"], "heights_over_the_clean_slab's_highest_atom_but_H_ang": [2.14], "largest_move_of_a_slab_atom_but_H_ang": 0.09, "bader_charge_e": 0.52, "atoms'_Hirshfeld_moments_muB": [5.4], "moment_of_the_cell_muB": 5.8, "work_function_eV": 4.31}}, "free_atom's_unpaired_electrons": {"r²SCAN+rVV10": 5.0, "RPBE": 5.0, "PBEsol": 5.0}, "clean_slab_in_r²SCAN+rVV10": {"work_function_eV": 4.5}, "other_runs": "Those of the lone adatom, the clean slab and the other references are in this pair's record of two atoms, and each smaller cluster's in its own.", "run_times": ["relaxations with a learned potential, and not DFT, 5 runs (110 atoms): 1 to 24 s each on one shared H100.", "search for a cluster's structures on the learned potential PET-MAD-S v1.6.0 (110 atoms): 613 s on 8 vCPUs (AMD EPYC).", "search for a cluster's structures on the learned potential PET-OMat-S v1.0.0 (110 atoms): 668 s on 8 vCPUs (AMD EPYC).", "r²SCAN+rVV10 points of a first look at a cluster, in the DFT code, 7 runs (110 atoms): 17 to 23 s each on one H100.", "r²SCAN+rVV10 points of a first look at a cluster (first steps chosen on PET-MAD-S v1.6.0, corrected to them), in the DFT code, 5 runs (110 atoms): 27 to 44 s each on one H100.", "r²SCAN+rVV10 points of a first look at a cluster (first steps chosen on PET-OMat-S v1.0.0, corrected to them), in the DFT code, 8 runs (110 atoms): 24 to 42 s each on one H100.", "r²SCAN+rVV10 points that relax a cluster (first steps chosen on PET-OMat-S v1.0.0, corrected to them), in the DFT code, 6 runs (110 atoms): 26 to 47 s each on one H100.", "r²SCAN+rVV10 points that relax a cluster, in the DFT code (110 atoms): 23 s on one H100.", "r²SCAN+rVV10 points that relax a cluster (first steps chosen on PET-MAD-S v1.6.0, corrected to them), in the DFT code (110 atoms): 69 s on one H100.", "r²SCAN+rVV10 points that relax a cluster, with the search for lower states (first steps chosen on PET-OMat-S v1.0.0, corrected to them), in the DFT code, 2 runs (110 atoms): 86 to 97 s each on one H100.", "RPBE points that relax a cluster, with the search for lower states (first steps chosen on PET-OMat-S v1.0.0, corrected to them), in the DFT code, 2 runs (110 atoms): 67 to 69 s each on one H100.", "PBEsol points that relax a cluster, with the search for lower states (first steps chosen on PET-OMat-S v1.0.0, corrected to them), in the DFT code, 2 runs (110 atoms): 108 to 148 s each on one H100.", "r²SCAN+rVV10 single points of a cluster lifted off its slab, with the search for lower states, in the DFT code, 2 runs (6 atoms): 20 to 25 s each on one H100."]}